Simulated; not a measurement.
{"formula": "FrCmS2", "space_group": "R-3m", "property": "altermagnetism and spin splitting", "method": {"name": "r²SCAN+rVV10", "program": "dft", "known_error": "Its classing of a given order agreed with a second analysis for all 137 antiferromagnets in our tests, so it is as sure as the calculated order and structure."}, "notes": ["These values belong to the calculated collinear order, which may well not be the real one, and another order would have others.", "The values leave out spin–orbit coupling.", "The remaining notes are on the crystal's structure and ground state.", "Nearly all the compounds of Cm and Fr from which the hull is built are copies of like elements' compounds, so a missing competing phase is likelier than usual.", "The gap in r²SCAN+rVV10 is typically 20 to 30% too narrow, by our tests.", "With spin–orbit coupling a gap in r²SCAN+rVV10 is usually too narrow, so it needn't be nearer the real one than the gap without.", "r²SCAN+rVV10 can choose the wrong magnetic order, or give one to a crystal that really has none."], "values": {"is_altermagnet": false, "largest_spin_moment_within_a_sphere_μB": 6.71}, "structure": {"cell": {"a": 4.161, "c": 24.568}, "sites": [["Fr", "3a", 0, 0, 0], ["Cm", "3b", 0, 0, 0.5], ["S", "6c", 0, 0, 0.2272]], "relaxed_in": "r²SCAN+rVV10", "starting_structure": "a guess, made by putting other elements into another crystal's structure, with its cell estimated from like compounds, by learned potentials and a fit to DFT's volumes"}, "ground_state": {"method": "r²SCAN+rVV10", "program": "dft", "energy_above_hull_meV_per_atom": 0, "magnetic_order": "antiferromagnetic"}, "notes_on_the_results": {"notes": ["In the calculated order, spins are opposed in 2/3 of the Cm–Cm pairs at 4.16 Å. The real crystal's pattern can be another.", "It isn't an altermagnet, since a translation takes one spin's atoms to the other's, which makes the two spins' bands the same at every k-point. None of the orders that were searched is one."]}}